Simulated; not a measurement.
{"property": "ideal tensile strength", "host": "W", "host_structure": "bcc", "load": "tension along [1 0 0]", "guest": "V on 1 of 16 W sites", "cell": "W15V", "series": ["The ideal strength of bcc W in tension along [1 0 0], with a guest on 1 of 16 W sites", "The ideal strength of bcc W in tension along [1 0 0], by its share of V on W sites"], "definition": "The crystal is stretched along [1 0 0], which is z, with its atoms and the other five stresses relaxed. The x axis is along [0 1 0]. The guests form an ordered, neutral superlattice, whether or not so much would dissolve. Its planes of guests can set the peak, so a random solution's strength may be quite different. The ideal strength is the first peak of the true stress against the engineering strain, along a path that keeps the cell's periodicity and the symmetry that the load leaves. It is an upper bound for a crystal with no defects, and real ones usually fail far below it.", "method": "r²SCAN, PBEsol and RPBE each relaxed the crystal and followed its own path, in VASP 6.6.1 (a patched build), in a cell of 16 atoms with 432 k-points and Methfessel–Paxton smearing of 0.2 eV. All values are from plane waves to 600 eV and the PAW datasets W_sv_GW and V_sv_GW. Stresses were corrected for the basis's Pulay stress. An optimiser of ours relaxed whatever the load's symmetry leaves free, until what was left should change the stress by about 1% or 0.02 GPa, though a point, even the peak, can be some 6% high where the crystal is about to give way. The highest point was then nudged, within that symmetry, and relaxed again more tightly. A fall of under 2% or 0.12 GPa isn't counted as a peak. The peak is the highest calculated point, so its strain can be off by half a step, and its stress can be about 2% low. The runs had no spin, and at the highest stress a start from parallel moments found no lower state. With no load, the cell was also relaxed from a shake, which found nothing over 0.015 eV lower. The pure host's path, on its own usual k-mesh, was tested near its highest stress, and further back if it was unstable there. The test took the phonons by finite displacements (Phonopy), at the 32 wavevectors of a supercell of 32 atoms with 216 k-points, and long waves in every direction from the elastic constants under that stress. It misses instabilities at other wavevectors, and any that has healed by that strain. Wavevectors are in the conventional cell's reciprocal vectors. There is no spin–orbit coupling, zero-point motion or temperature.", "known_errors": "Values of this sort haven't been checked against measurements. In a sample of cases, a finer k-mesh with less smearing moved most peaks by under 1%, but several metals' by up to 7%. Where a curve pauses, the mesh can also decide whether that pause counts as the first peak, and so change the value severalfold. Single points in a second code, our DFT code, on the same structures gave most peak stresses within 2%, and all over 1 GPa within 6%. A metal's first slope is less certain than its peak. In tests of a metal with a guest, the finer mesh moved changes from the pure host of under 20% by up to 2 percentage points, so a smaller change means little.", "peak_stress_GPa": {"r2SCAN": 33.1, "PBEsol": 30.4, "RPBE": 28.0}, "strain_at_the_peak_percent": {"r2SCAN": 17.5, "PBEsol": 15.0, "RPBE": 15.0}, "how_the_path_ends": {"r2SCAN, PBEsol and RPBE": "The stress passes through a smooth peak."}, "earlier_instability": "Whether a distortion that the path forbids sets in earlier wasn't tested. In r²SCAN, in the pure host, no tested phonon or long wave is clearly unstable at a strain of 12.5%, where the stress is 96% of its highest.", "pure_host_peak_stress_on_the_same_k_points_GPa": {"r2SCAN": 32.3, "PBEsol": 29.8, "RPBE": 27.4}, "agreement_on_the_change": "A method is within 2 percentage points of zero, so the sign is unsure. The methods span 0.6 percentage points, or 29% of their mean size.", "unstrained_crystal": {"space_group": "Pm-3m (221)", "conventional_cell_to_which_the_indices_refer_as_a_mean_over_the_supercell": {"r2SCAN": {"a_ang": 3.156}, "PBEsol": {"a_ang": 3.143}, "RPBE": {"a_ang": 3.185}}, "volume_that_the_guest_adds_good_to_about_1_r2SCAN_ang3": -2.6, "structure_r2SCAN": {"cell_ang": [[0.0, 6.312, 0.0], [6.312, 0.0, 0.0], [0.0, 0.0, -6.312]], "atoms_ang": ["W 1.570 4.743 -4.743", "W 4.743 1.570 -4.743", "W 0.000 0.000 -3.156", "W 1.570 1.570 -1.570", "W 3.156 0.000 0.000", "W 0.000 3.156 0.000", "W 1.570 1.570 -4.743", "W 3.156 3.156 -3.156", "W 4.743 1.570 -1.570", "W 1.570 4.743 -1.570", "W 3.156 3.156 0.000", "W 4.743 4.743 -4.743", "W 0.000 3.156 -3.156", "W 3.156 0.000 -3.156", "W 4.743 4.743 -1.570", "V 0.000 0.000 0.000"]}}, "path_r2SCAN": {"columns": ["strain_percent", "stress_GPa", "energy_meV_per_atom", "volume_change_percent", "strain_along_x_percent", "strain_along_y_percent", "the_W–W_bond_that_stretches_most_ang"], "rows": ["0.0 | 0.0 | 0.0 | 0.0 | 0.0 | 0.0 | 3.173", "1.0 | 4.5 | 2.2 | 0.5 | -0.3 | -0.3 | 3.204", "2.5 | 10.6 | 13.3 | 1.2 | -0.6 | -0.6 | 3.252", "5.0 | 18.8 | 49.0 | 2.3 | -1.3 | -1.3 | 3.33", "7.5 | 25.2 | 101.5 | 3.3 | -2.0 | -2.0 | 3.41", "10.0 | 29.5 | 166.0 | 4.2 | -2.7 | -2.7 | 3.492", "12.5 | 31.5 | 236.4 | 4.8 | -3.5 | -3.5 | 3.579", "15.0 | 32.7 | 309.3 | 5.2 | -4.3 | -4.3 | 3.678", "17.5 | 33.1 | 382.8 | 5.6 | -5.2 | -5.2 | 3.784", "18.8 | 32.8 | 419.0 | 5.8 | -5.6 | -5.6 | 3.844", "20.0 | 31.9 | 454.2 | 5.8 | -6.1 | -6.1 | 3.896"]}, "path_PBEsol_strain_percent_and_stress_GPa": "0.0 0.05; 1.0 4.15; 2.5 9.96; 5.0 18.2; 7.5 24.5; 10.0 28.4; 12.5 29.9; 15.0 30.4; 17.5 30.3; 20.0 27.8", "path_RPBE_strain_percent_and_stress_GPa": "0.0 0.01; 1.0 3.92; 2.5 9.28; 5.0 16.6; 7.5 22.2; 10.0 25.8; 12.5 27.4; 15.0 28.0; 17.5 28.0; 20.0 26.0", "at_the_highest_stress_r2SCAN": {"space_group": "P4/mmm (123)", "stresses_xx_yy_zz_yz_xz_xy_GPa_tension_positive": [0.0, 0.0, 33.1, 0.0, 0.0, 0.0], "bonds_in_the_cell_with_their_lengths_unstrained_and_here_ang": ["4 W–W: 3.17 to 3.78", "2 W–V: 3.16 to 3.71", "6 W–W: 3.16 to 3.71", "4 W–W: 3.14 to 3.63", "8 W–W: 2.73 to 2.83", "16 W–W: 2.74 to 2.84", "8 W–W: 2.75 to 2.85", "4 more sets", "8 W–W: 3.14 to 2.98", "12 W–W: 3.16 to 2.99", "4 W–V: 3.16 to 2.99"], "structure": {"cell_ang": [[0.0, 5.985, 0.0], [5.985, 0.0, 0.0], [0.0, 0.0, -7.417]], "atoms_ang": ["W 1.489 4.496 -5.601", "W 4.496 1.489 -5.601", "W 0.000 0.000 -3.708", "W 1.489 1.489 -1.816", "W 2.993 0.000 0.000", "W 0.000 2.993 0.000", "W 1.489 1.489 -5.601", "W 2.993 2.993 -3.708", "W 4.496 1.489 -1.816", "W 1.489 4.496 -1.816", "W 2.993 2.993 0.000", "W 4.496 4.496 -5.601", "W 0.000 2.993 -3.708", "W 2.993 0.000 -3.708", "W 4.496 4.496 -1.816", "V 0.000 0.000 0.000"]}}, "run_times": ["r²SCAN relaxation of the crystal, in VASP, 2 runs (1 atoms): 32 to 237 s each on 16 vCPUs (AMD EPYC).", "r²SCAN relaxations of the crystal with its guest, in VASP (16 atoms): 2,140 s on 32 vCPUs (AMD EPYC).", "r²SCAN relaxations along the path, in VASP, 4 runs (16 atoms): 1,046 to 1,488 s each on 32 vCPUs (AMD EPYC, Intel Xeon).", "r²SCAN relaxations along the path, in VASP, 2 runs (1 atoms): 268 to 558 s each on 16 vCPUs (AMD EPYC, Intel Xeon).", "r²SCAN phonons and stiffness of the unstrained crystal, in VASP (32 atoms): 3,227 s on 32 vCPUs (AMD EPYC).", "r²SCAN phonons and stiffness of the strained crystal, in VASP (32 atoms): 3,021 s on 32 vCPUs (AMD EPYC).", "r²SCAN single point at the peak, and a trial of moments, in VASP (16 atoms): 1,009 s on 32 vCPUs (Intel Xeon).", "PBEsol relaxation of the crystal, in VASP (16 atoms): 238 s on 32 vCPUs (AMD EPYC).", "PBEsol relaxations along the path, in VASP, 2 runs (16 atoms): 1,243 to 1,592 s each on 32 vCPUs (AMD EPYC).", "PBEsol relaxation of the crystal, in VASP (1 atoms): 34 s on 16 vCPUs (Intel Xeon).", "PBEsol relaxations along the path, in VASP (1 atoms): 265 s on 16 vCPUs (AMD EPYC).", "RPBE relaxation of the crystal, in VASP (16 atoms): 374 s on 32 vCPUs (AMD EPYC).", "RPBE relaxations along the path, in VASP, 3 runs (16 atoms): 830 to 1,296 s each on 32 vCPUs (AMD EPYC, Intel Xeon).", "RPBE relaxation of the crystal, in VASP (1 atoms): 74 s on 16 vCPUs (AMD EPYC).", "RPBE relaxations along the path, in VASP (1 atoms): 141 s on 16 vCPUs (Intel Xeon)."]}